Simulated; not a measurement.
{"property": "how strain changes a point defect's energies", "host": "wurtzite ZnO", "formula": "ZnO", "defect": "F on a site of O paired with a vacancy of Zn", "symbol": "F_O–v_Zn", "method": "Plane-wave PAW DFT, in a supercell of 300 sites with one k-point at Γ, Gaussian smearing of 0.01 eV and no symmetry, at 0 K and without vibrations, dispersion or spin–orbit coupling. Each charge starts from its own lowest site, structure and spin, which a search of many sites, rebonded shapes and random moves had found in r²SCAN and HSE06, without strain and with an older build. HSE06 relaxed the atoms to 0.005 eV/Å without strain, and to 0.01 at each strain of the series. DD-r²SCAN, r²SCAN and HSEsol each moved the atoms again, without strain. Each method has its own lattice and elastic constants, and its cutoff's middle is 510 eV in HSE06, 570 eV in DD-r²SCAN, 570 eV in r²SCAN and 570 eV in HSEsol. DD-r²SCAN is a dielectric-dependent global hybrid on r²SCAN, whose 23.1% of exact exchange is the inverse of r²SCAN's optical permittivity. Each relaxed cell was searched for lower electronic states, with an open shell's net spin held. A strained one starts from the unstrained structure and magnetic order, so another form may come lower under strain. Dipoles come from the stress less the perfect supercell's, averaged over the defect's own symmetry. Charged formation energies have Kumagai and Oba's correction, with r²SCAN's static permittivity and its slope in the strain. Their dipoles take the band edge's own slope, in place of the program's estimated offset.", "known_error": "Against measurements, and as a share of their mean size, HSE06 missed the volumes of 12 dopants in Si, Ge, GaAs and diamond by 20% on average, the pressure shifts of 16 levels in Si, Ge, GaAs and InP by 19%, and the traceless dipoles of 6 defects in Si and diamond by 26%, with every clear sign right. Most of those levels' shifts are largely the band's own. No other host was checked, and so no oxide or nitride.", "definitions": "Strain and stress are positive in tension. The conventional cell's a lies along x and its b in the plane of x and y, and tensors are listed as xx, yy, zz, yz, xz and xy. The elastic dipole is minus the formation energy's slope in the strain, with the atoms' chemical potentials fixed. The relaxation volume is that energy's slope in the pressure, where 1 Å³ is 6.24 meV/GPa. It's the crystal's change of volume at a fixed number of sites. An atom's listed neighbours are only its nearest, and may leave out bonds that are over about a tenth longer. So these volumes and the series leave out the new site that a vacancy's atom may take elsewhere, which its formation volume and enthalpy would include. A charged defect's values depend on where its electrons go, and have the Fermi level tied to the valence band's top unless they name the conduction band. Where a strain splits either edge, dipoles and slopes take its mean, while the series takes the highest valence state and the lowest conduction one. Under biaxial strain the crystal is a film on the named plane with a free face, and under uniaxial stress a bar along the named direction with free sides, both by linear elasticity. Slopes are for the printed orientation under each equivalent plane or direction. The series takes at each sign the one that lowers the energy most, as if the defect could turn. Each charge is oriented and turned by itself, so the difference of two charges' printed slopes needn't be a level's. The values hold only for the printed form and its copies under the host's symmetry. Any form on an unlike site or along an unlike bond (basal instead of along c, or the reverse) wasn't strained, though it can lie close in energy and have slopes of the other sign.", "notes": ["r²SCAN has no value for the charge +1, since its spin was shared out differently.", "r²SCAN has no value for the charge 0, since its spin was shared out differently."], "host_crystal": {"space_group": "P6_3mc", "a_b_c_Å": {"HSE06": [3.249, 3.249, 5.221], "DD-r²SCAN": [3.226, 3.226, 5.176], "r²SCAN": [3.236, 3.236, 5.211], "HSEsol": [3.215, 3.215, 5.167]}, "volume_per_atom_Å3": {"HSE06": 11.94, "DD-r²SCAN": 11.66, "r²SCAN": 11.81, "HSEsol": 11.57}, "bulk_modulus_GPa": {"HSE06": 145, "DD-r²SCAN": 158, "r²SCAN": 150, "HSEsol": 158}, "elastic_constants_in_HSE06_GPa": {"C11": 213, "C12": 121, "C13": 105, "C33": 219, "C44": 43, "C66": 46}, "band_gap_eV": {"HSE06": 2.52, "DD-r²SCAN": 3.41, "r²SCAN": 1.26, "HSEsol": 2.48}, "gap_under_pressure_meV_per_GPa": {"HSE06": 16.1, "DD-r²SCAN": 15.4, "r²SCAN": 10.3, "HSEsol": 14.6}, "dipole_to_add_per_unit_charge_for_the_conduction_band_in_HSE06_eV": [1.6, 1.6, 3.6, 0.0, 0.0, 0.0]}, "states": [{"charge": 1, "net_spin_μB": 2, "structure_in_HSE06": {"point_group_within_0.04_Å": "m", "in_words": "One F has 3 Zn at 2.06 to 2.07 Å, and lies 0.24 Å from a site of O, which in the perfect crystal has 4 neighbours at a mean 1.98 Å. A site of Zn, which in the perfect crystal has 4 neighbours at a mean 1.98 Å, is empty, with 1 O at 2.07 Å, 1 F at 2.22 Å and 2 O at 2.26 Å from its middle. The largest moments, in μB, are 0.83 on O and 0.83 on O.", "nearest_atoms_Å": ["F -0.91 0.53 -0.36", "Zn -0.74 0.42 -2.42", "O 0.93 -0.54 2.43", "Zn -0.72 2.43 0.41", "Zn -2.47 -0.59 0.41", "O 2.77 0.54 -0.36", "O 0.92 -2.67 -0.36"]}, "Bader_charges_and_volumes_in_HSE06": "F -0.80 e and 15.3 Å³; the perfect host's O -1.31 e and 13.4 Å³; the perfect host's Zn +1.31 e and 10.4 Å³", "elastic_dipole_eV": {"HSE06": [8.9, 8.5, 6.5, -0.3, 0.5, -0.3], "DD-r²SCAN": [9.2, 8.8, 6.6, -0.3, 0.5, -0.4], "HSEsol": [8.1, 7.6, 5.4, -0.3, 0.6, -0.4]}, "relaxation_volume_Å3": {"HSE06": 8.7, "DD-r²SCAN": 8.3, "HSEsol": 7.1}, "relaxation_volume_with_the_Fermi_level_at_the_conduction_band_Å3": {"HSE06": 11.3, "DD-r²SCAN": 10.8, "HSEsol": 9.4}, "slopes_of_the_formation_energy": {"meV_per_%_of_biaxial_strain": {"(0 0 1)": {"HSE06": -111, "DD-r²SCAN": -112, "HSEsol": -103}}, "meV_per_%_of_strain_under_uniaxial_stress": {"[1 0 0], [0 1 0]": {"HSE06": -34, "DD-r²SCAN": -34, "HSEsol": -32}, "[1 1 0]": {"HSE06": -26, "DD-r²SCAN": -24, "HSEsol": -22}}}}, {"charge": 0, "net_spin_μB": 1, "structure_in_HSE06": {"point_group_within_0.04_Å": "1", "in_words": "One F has 3 Zn at 2.05 to 2.07 Å, and lies 0.28 Å from a site of O, which in the perfect crystal has 4 neighbours at a mean 1.98 Å. A site of Zn, which in the perfect crystal has 4 neighbours at a mean 1.98 Å, is empty, with 3 O at 2.12 to 2.27 Å and 1 F at 2.25 Å from its middle. The largest moments, in μB, are 0.82 on O.", "nearest_atoms_Å": ["F -0.92 0.54 -0.36", "Zn -0.72 2.42 0.42", "Zn -2.44 -0.62 0.41", "Zn -0.71 0.39 -2.42", "O 0.93 -2.54 -0.33", "O 0.93 -0.52 2.54", "O 2.79 0.54 -0.36"]}, "Bader_charges_and_volumes_in_HSE06": "F -0.80 e and 15.1 Å³", "elastic_dipole_eV": {"HSE06": [5.6, 4.7, 4.5, 0.0, 0.3, -0.6], "DD-r²SCAN": [5.6, 4.5, 4.1, 0.0, 0.4, -0.6], "HSEsol": [5.1, 3.9, 3.7, 0.0, 0.4, -0.7]}, "relaxation_volume_Å3": {"HSE06": 5.4, "DD-r²SCAN": 4.8, "HSEsol": 4.3}, "slopes_of_the_formation_energy": {"meV_per_%_of_biaxial_strain": {"(0 0 1)": {"HSE06": -60, "DD-r²SCAN": -58, "HSEsol": -53}}, "meV_per_%_of_strain_under_uniaxial_stress": {"[1 0 0]": {"HSE06": -24, "DD-r²SCAN": -24, "HSEsol": -23}, "[1 1 0]": {"HSE06": -6, "DD-r²SCAN": -4, "HSEsol": -2}, "[0 1 0]": {"HSE06": -21, "DD-r²SCAN": -20, "HSEsol": -19}}}}, {"charge": -1, "net_spin_μB": 0, "structure_in_HSE06": {"point_group_within_0.1_Å": "m", "in_words": "One F has 3 Zn at 2.04 to 2.07 Å, and lies 0.30 Å from a site of O, which in the perfect crystal has 4 neighbours at a mean 1.98 Å. A site of Zn, which in the perfect crystal has 4 neighbours at a mean 1.98 Å, is empty, with 3 O at 2.18 to 2.30 Å and 1 F at 2.28 Å from its middle. The host's other largest moves are O by 0.32 Å.", "nearest_atoms_Å": ["F -0.93 0.54 -0.37", "Zn -0.68 2.41 0.41", "Zn -2.43 -0.62 0.41", "Zn -0.67 0.39 -2.41", "O 2.72 0.50 -0.33", "O 0.93 -2.60 -0.33", "O 0.93 -0.53 2.67"]}, "Bader_charges_and_volumes_in_HSE06": "F -0.79 e and 15.0 Å³", "elastic_dipole_eV": {"HSE06": [3.7, 3.3, 2.9, -0.1, 0.2, -0.3], "DD-r²SCAN": [3.3, 2.9, 2.1, -0.2, 0.3, -0.4], "r²SCAN": [2.2, 1.7, 1.2, -0.1, 0.3, -0.4], "HSEsol": [3.4, 3.0, 2.3, -0.2, 0.3, -0.4]}, "relaxation_volume_Å3": {"HSE06": 3.6, "DD-r²SCAN": 2.7, "r²SCAN": 1.8, "HSEsol": 2.9}, "relaxation_volume_with_the_Fermi_level_at_the_conduction_band_Å3": {"HSE06": 1.0, "DD-r²SCAN": 0.3, "r²SCAN": 0.2, "HSEsol": 0.6}, "slopes_of_the_formation_energy": {"meV_per_%_of_biaxial_strain": {"(0 0 1)": {"HSE06": -43, "DD-r²SCAN": -40, "r²SCAN": -27, "HSEsol": -40}}, "meV_per_%_of_strain_under_uniaxial_stress": {"[1 0 0], [0 1 0]": {"HSE06": -14, "DD-r²SCAN": -14, "r²SCAN": -10, "HSEsol": -14}, "[1 1 0]": {"HSE06": -7, "DD-r²SCAN": -5, "r²SCAN": -1, "HSEsol": -5}}}}], "levels": [{"transition": "(+1/0)", "above_the_valence_band_eV": {"HSE06": 0.4, "DD-r²SCAN": 0.86, "HSEsol": 0.28}, "growth_of_its_distance_from_the_valence_band_meV_per_GPa": {"HSE06": -21, "DD-r²SCAN": -22, "HSEsol": -18}, "growth_of_its_distance_from_the_conduction_band_meV_per_GPa": {"HSE06": 37, "DD-r²SCAN": 37, "HSEsol": 32}}, {"transition": "(0/-1)", "above_the_valence_band_eV": {"HSE06": 0.79, "DD-r²SCAN": 1.27, "HSEsol": 0.68}, "growth_of_its_distance_from_the_valence_band_meV_per_GPa": {"HSE06": -11, "DD-r²SCAN": -13, "HSEsol": -9}, "growth_of_its_distance_from_the_conduction_band_meV_per_GPa": {"HSE06": 27, "DD-r²SCAN": 28, "HSEsol": 23}}], "agreement_of_the_methods": "Each of the defect's volumes and slopes has 3 to 4 methods. Of the 17 that aren't close to zero, they agree on every sign, and their range is a median 17% of the largest size. They agree on the order of the charges' volumes.", "series_in_HSE06": {"hydrostatic_pressure": {"volume_change_%": [-1.5, 0.0, 1.5], "pressure_GPa": [2.25, 0.0, -2.1], "band_gap_eV": [2.559, 2.524, 2.489], "charge_+1": {"change_in_formation_energy_meV": [108, 0, -126], "the_same_at_the_conduction_band_meV": [143, 0, -161], "mean_distance_from_F_to_its_3_nearest_Zn_Å": [2.056, 2.067, 2.078], "mean_distance_from_an_empty_site_of_Zn_to_its_neighbours_Å": [2.153, 2.203, 2.25]}, "charge_0": {"change_in_formation_energy_meV": [64, 0, -82], "mean_distance_from_F_to_its_3_nearest_Zn_Å": [2.046, 2.058, 2.07], "mean_distance_from_an_empty_site_of_Zn_to_its_neighbours_Å": [2.158, 2.206, 2.253]}, "charge_-1": {"change_in_formation_energy_meV": [40, 0, -56], "mean_distance_from_F_to_its_3_nearest_Zn_Å": [2.04, 2.052, 2.065], "mean_distance_from_an_empty_site_of_Zn_to_its_neighbours_Å": [2.189, 2.235, 2.281]}, "(+1/0)_above_the_valence_band_eV": [0.359, 0.404, 0.448], "(0/-1)_above_the_valence_band_eV": [0.77, 0.795, 0.821]}, "biaxial_strain_on_(0 0 1)": {"strain_%": [-2.0, -1.0, 0.0, 1.0, 2.0], "stress_GPa": [-4.88, -2.39, 0.0, 2.27, 4.43], "volume_change_per_unit_strain": 1.04, "band_gap_eV": [2.508, 2.519, 2.524, 2.523, 2.516], "rise_of_the_valence_top_beyond_its_mean_slope_meV": [2, 1, 0, 1, 3], "charge_+1": {"change_in_formation_energy_meV": [177, 101, 0, -122, -263], "the_same_at_the_conduction_band_meV": [161, 96, 0, -123, -271], "mean_distance_from_F_to_its_3_nearest_Zn_Å": [2.057, 2.061, 2.067, 2.073, 2.079], "mean_distance_from_an_empty_site_of_Zn_to_its_neighbours_Å": [2.135, 2.17, 2.203, 2.239, 2.276]}, "charge_0": {"change_in_formation_energy_meV": [68, 48, 0, -72, -167], "mean_distance_from_F_to_its_3_nearest_Zn_Å": [2.045, 2.051, 2.058, 2.065, 2.073], "mean_distance_from_an_empty_site_of_Zn_to_its_neighbours_Å": [2.131, 2.168, 2.206, 2.246, 2.286]}, "charge_-1": {"change_in_formation_energy_meV": [34, 31, 0, -56, -136], "mean_distance_from_F_to_its_3_nearest_Zn_Å": [2.037, 2.044, 2.052, 2.061, 2.069], "mean_distance_from_an_empty_site_of_Zn_to_its_neighbours_Å": [2.159, 2.197, 2.235, 2.276, 2.317]}, "(+1/0)_above_the_valence_band_eV": [0.295, 0.35, 0.404, 0.453, 0.499], "(0/-1)_above_the_valence_band_eV": [0.761, 0.778, 0.795, 0.811, 0.826]}, "uniaxial_stress_along_[1 0 0]_unless_another_is_named": {"strain_%": [-1.0, 0.0, 1.0], "stress_GPa": [-1.33, 0.0, 1.3], "volume_change_per_unit_strain": 0.29, "band_gap_eV": [2.506, 2.524, 2.507], "rise_of_the_valence_top_beyond_its_mean_slope_meV": [17, 0, 16], "charge_+1": {"direction": ["[1 1 0]", null, "[1 0 0]"], "change_in_formation_energy_meV": [39, 0, -21], "the_same_at_the_conduction_band_meV": [21, 0, -38], "mean_distance_from_F_to_its_3_nearest_Zn_Å": [2.063, 2.067, 2.067], "mean_distance_from_an_empty_site_of_Zn_to_its_neighbours_Å": [2.192, 2.203, 2.212]}, "charge_0": {"direction": ["[1 1 0]", null, "[1 0 0]"], "change_in_formation_energy_meV": [2, 0, -26], "mean_distance_from_F_to_its_3_nearest_Zn_Å": [2.054, 2.058, 2.059], "mean_distance_from_an_empty_site_of_Zn_to_its_neighbours_Å": [2.195, 2.206, 2.219]}, "charge_-1": {"direction": ["[1 1 0]", null, "[1 0 0]"], "change_in_formation_energy_meV": [-13, 0, -34], "mean_distance_from_F_to_its_3_nearest_Zn_Å": [2.048, 2.052, 2.054], "mean_distance_from_an_empty_site_of_Zn_to_its_neighbours_Å": [2.226, 2.235, 2.248]}, "(+1/0)_above_the_valence_band_eV": [0.367, 0.404, 0.398], "(0/-1)_above_the_valence_band_eV": [0.779, 0.795, 0.787]}}, "run_times": ["HSE06 relaxation and search for lower states of the perfect supercell, in the DFT code (300 atoms): 42 s on one H200.", "HSE06 relaxation and search for lower states, in the DFT code, 3 runs (299 atoms): 49 to 69 s each on one H200.", "HSE06 relaxations and searches for lower states under strain of the perfect supercell, in the DFT code, 4 runs (300 atoms): 83 to 149 s each on one H200.", "HSE06 relaxations and searches for lower states under strain, in the DFT code, 3 runs (299 atoms): 312 to 410 s each on one H200.", "DD-r²SCAN relaxation and search for lower states of the perfect supercell, in the DFT code (300 atoms): 66 s on one H200.", "DD-r²SCAN relaxation and search for lower states, in the DFT code, 3 runs (299 atoms): 72 to 96 s each on one H200.", "r²SCAN relaxation and search for lower states of the perfect supercell, in the DFT code (300 atoms): 86 s on 32 vCPUs (AMD EPYC).", "r²SCAN relaxation and search for lower states, in the DFT code, 3 runs (299 atoms): 133 to 414 s each on 32 vCPUs (AMD EPYC).", "HSEsol relaxation and search for lower states of the perfect supercell, in the DFT code (300 atoms): 69 s on one H100.", "HSEsol relaxation and search for lower states, in the DFT code, 3 runs (299 atoms): 69 to 79 s each on one H200."]}